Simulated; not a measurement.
{"formula": "Fr3MoS4", "space_group": "Pmmn", "property": "plasma frequency and Fermi velocity", "method": {"name": "r²SCAN+rVV10", "program": "The DFT code and BoltzTraP2 26.3.1", "known_error": "In our tests on 28 metals, its plasma frequencies missed the measured ones by 13% in the median and were mostly too high, most of all in the magnets Fe and FeSn, at 1.7 and 2.6 times the measured."}, "notes": ["BoltzTraP2 interpolated the bands from 470 irreducible k-points. The sums over the Fermi surface are at 300 K, without spin–orbit coupling. The plasma frequency is Drude's, unscreened. All electrons are taken to have one mean free path λ, which isn't calculated. Correlations that make electrons heavier are left out.", "These are the figures of the magnetic order that is given, and can change much with that order.", "The remaining notes are on the crystal's structure and ground state.", "Nearly all the compounds of Fr from which the hull is built are copies of like elements' compounds, so a missing competing phase is likelier than usual.", "r²SCAN+rVV10 can give a metal moments that are too large, or that the real one lacks, and can choose the wrong order."], "caution": "The crystal's structure or ground state is in some doubt; see the notes after the results.", "structure": {"origin_choice": 2, "cell": {"a": 6.83, "b": 11.267, "c": 7.472}, "sites": [["Fr", "2a", 0.25, 0.25, 0.086], ["Fr", "4e", 0.25, 0.5024, 0.6871], ["Mo", "2b", 0.25, 0.75, 0.3049], ["S", "4e", 0.25, 0.5824, 0.1423], ["S", "4f", 0.0092, 0.25, 0.5153]], "relaxed_in": "r²SCAN+rVV10", "starting_structure": "a guess, made by putting other elements into another crystal's structure, with its cell estimated from like compounds, by learned potentials and a fit to DFT's volumes"}, "values": {"plasma_frequency_eV": 0.61, "rms_fermi_velocity_1e5_m_per_s": 1.23, "resistivity_times_mean_free_path_1e-16_ohm_m2": 181, "lowest_plasma_frequency_eV": 0.34, "highest_plasma_frequency_eV": 0.85, "resistivity_times_mean_free_path_along_best_axis_1e-16_ohm_m2": 104, "resistivity_times_mean_free_path_along_worst_axis_1e-16_ohm_m2": 438, "spin_polarisation_of_current_percent": 100}, "ground_state": {"method": "r²SCAN+rVV10", "program": "dft", "energy_above_hull_meV_per_atom": 0, "magnetic_order": "ferromagnetic", "kind_of_order_is_decided_in_this_method": false}, "notes_on_the_results": {"notes": ["The plasma frequency is 0.85 eV along a, 0.52 along b and 0.34 along c, with a root mean square of 0.61.", "The resistivity times λ is 104 × 10⁻¹⁶ Ω m² along a, 211 along b and 438 along c, with a harmonic mean of 181.", "The mean plasma frequency is 0.61 eV for the majority spin and 0.00 eV for the minority spin, which add in squares. In these sums the two spins have 0.34 and 0.00 states per eV and atom. With one relaxation time, the current's spin polarisation is 100%, in favour of the majority spin.", "The remaining notes are on the crystal's structure and ground state.", "The crystal's relaxation began in space group Pmn2_1 with 16 atoms in the primitive cell, and ended within 0.03 Å of the higher symmetry of space group Pmmn.", "The magnetic order is undecided, since the lowest states are too close to rank with confidence."]}, "run_times": {"this_property": ["r²SCAN+rVV10 single point with band energies, 7 runs (16 atoms, 192 k-points, spin-polarised): from 2.6 min (bands at 175 k-points) to 18 min (bands at 320 k-points) on 16 vCPUs, summing to 66 min.", "BoltzTraP2, band interpolation and Boltzmann transport, 4 runs (16 atoms, 5 bands): from 1 s (30 irreducible k-points) to 3 s (470 irreducible k-points) on 4 vCPUs (AMD EPYC), summing to 8 s.", "Together these used 18 vCPU-hours."]}}